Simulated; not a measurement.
{"formula": "FrSbO3", "space_group": "R-3", "property": "band gap", "method": {"name": "HSE06, without phonons or spin–orbit coupling, but for the values that name the coupling", "program": "our DFT code", "known_error": "In our tests on crystals other than halides to which it gave 4 to 6 eV, HSE06 missed 14 measured band gaps by 0.4 eV on average, nearly always too narrow, and 28 edges of absorption by as much, either way."}, "notes": ["HSE06's band edges were sought on its k-mesh, at points where the ground state's bands lie at or near their edges, and where its own levels pointed to a narrower gap. So a place that symmetry doesn't fix is usually taken from those bands, and is only rough.", "The change that spin–orbit coupling makes to the gap is from HSE06 made self-consistent with it.", "Coordinates of k are in the reciprocal axes of the conventional cell.", "The remaining notes are on the crystal's structure and ground state.", "Nearly all the compounds of Fr from which the hull is built are copies of like elements' compounds, so a missing competing phase is likelier than usual."], "structure": {"cell": {"a": 5.394, "c": 25.572}, "sites": [["Fr", "6c", 0, 0, 0.1152], ["Sb", "6c", 0, 0, 0.3334], ["O", "18f", 0.0002, 0.3996, 0.9555]], "relaxed_in": "r²SCAN+rVV10", "starting_structure": "a guess, made by putting other elements into another crystal's structure, with its cell estimated from like compounds, by learned potentials and a fit to DFT's volumes"}, "values": {"band_gap_eV": 4.19, "gap_type": "indirect", "valence_top_at": "near k = (0.59, −0.26, 0.9)", "conduction_bottom_at": "Γ", "least_direct_gap_eV": 4.37, "least_direct_gap_at": "Γ", "band_gap_with_spin_orbit_eV": 4.14, "least_direct_gap_with_spin_orbit_eV": 4.27}, "ground_state": {"method": "r²SCAN+rVV10", "program": "our DFT code", "energy_above_hull_meV_per_atom": 0, "band_gap_eV": 3.17, "band_gap_with_spin_orbit_eV": 3.14, "magnetic_order": "none"}, "repeats": [{"of": "relaxation and ground state", "report": ["VASP relaxed FrSbO₃ again in r²SCAN+rVV10, from our DFT code's structure but with its own starting spins, with VASP's own PAW files and energies of the elements. Our DFT code's values are in brackets.", "It has space group R-3, with a = 5.402 Å (5.394 Å), c = 25.613 Å (25.572 Å), and no atom shifted by more than 0.003 Å within the cell.", "Formation energy: −1.716 eV per atom (−1.726).", "Volume: 21.58 Å³ per atom (21.47).", "Gap in HSE06: 4.16 eV (4.19).", "Gap in r²SCAN+rVV10: 3.13 eV (3.17).", "For the gap, VASP ran HSE06 on a coarse k-mesh. Its gap is corrected by the change in our DFT code's from that mesh to the ground state's, which is under 0.01 eV."], "run_times": {"this_calculation": ["The learned potential PET-OMat, finite-difference Hessian to precondition DFT's relaxation (10 atoms): 14 s on 4 vCPUs (AMD EPYC).", "Our DFT code, HSE06 single point with band energies (10 atoms, 16 k-points, bands at 2 k-points): 8 s on 16 vCPUs (AMD EPYC)."]}}], "run_times": {"this_property": ["Our DFT code, HSE06 single point with band energies, 2 runs (10 atoms): 15 s (32 k-points, bands at 2 k-points) and 19 s (25 k-points, bands at 1 k-point) on 16 vCPUs.", "Our DFT code, HSE06+SOC single point with band energies (10 atoms, 25 k-points, bands at 1 k-point): 3.4 min on 32 vCPUs (Intel Xeon).", "Together these used 1.9 vCPU-hours."]}}